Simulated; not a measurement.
{"material": "R3m GeTe(11-20) on F-43m LiZnN(110)", "family": "junctions of semiconductors and insulators", "design": {"substrate": "LiZnN", "film": "GeTe", "fit": 1}, "method": "One abrupt interface between two stoichiometric slabs in vacuum, at 0 K, with the film strained to the substrate. Indices are on the axes of each space group's standard setting. Each crystal was relaxed beforehand in r²SCAN+rVV10 in VASP. The learned potential PET-MAD ranked its faces and endings, and with D3 chose the arrangement, and but for magnetic metals and some other magnets set the film's thinning and inner displacements and each slab's far face, which DFT holds as they are. r²SCAN+rVV10 in our DFT code (PAW, 480 eV, dipole correction) relaxed up to 6 Å on each side of the interface, and the same atoms of each slab alone, for up to three pairs of endings. The values are those of the pair with the highest work of separation less the cost of its two cuts, which is the potential's less what the bare slabs gain in DFT. Band edges are those of the unstrained bulk crystals in HSE06, plus any spin–orbit shift, lined up by the atoms' potentials in each slab's middle, and followed to the interface along any field there. The spin–orbit shifts of GeTe are HSE06's own, on that build. They're how far the whole zone's edges move, against the mean potential, when the coupling is turned on. The spin–orbit shifts of LiZnN are from r²SCAN in VASP.", "check_against_measurements": {"summary": "The valence offsets were compared with published measurements on 103 pairs, whatever face was measured, and the conduction offsets on 40, many of them derived from measured gaps. They were 0.91 and 0.93 eV off (root mean square). Half of the valence offsets were within 0.38 eV, but 19 missed by over 1 eV, and the worst by 3.9 eV. Sorted afterwards, those with a face that is said to be made neutral by a partly filled plane, or with a warning of a field, did no better than predicting no change, and those with a gap of over 6 eV were about 1.2 eV off. The work and the dipole are unchecked. About a fifth of the library was added after this comparison: most of its magnets, ordered alloys and semimetals, every crystal of over 24 atoms, and those with Pr, Nd or a noble gas.", "properties": {"valence offset": {"bar": "missed, with a mean error in a change of 0.92 eV, against a bar of 0.35 and 1.76 for predicting no change", "least_change_taken_as_resolved": "0.95 eV"}, "conduction offset": {"bar": "missed, with a mean error in a change of 0.70 eV, against a bar of 0.35 and 1.42 for predicting no change", "least_change_taken_as_resolved": "0.95 eV"}}}, "known_limit": "Our DFT code often warns that a k-mesh, which is shifted off Γ, lacks the crystal's symmetry. For 107 bulk crystals with that warning, the HSE06 gaps were within 0.1 eV of VASP's. Its effect on the slabs is untested.", "warnings": ["Nothing tests how far the two crystals would react in time, or whether this interface could be grown. Other faces, endings or oxygen contents can give very different values."], "caution": "Some of these results are doubtful; see the notes after them.", "substrate": {"formula": "LiZnN", "space_group": "F-43m", "lattice_lengths_A": [4.86, 4.86, 4.86], "face": "(110)", "cells_in_the_ending": 1, "outer_planes_before_relaxing": "LiZnN, LiZnN at 1.7 Å", "on_the_relaxed_bare_face": "each element's outermost atom lies at a depth of 0.0 Å for Li, 0.4 Å for N and 0.6 Å for Zn", "hse06_gap_eV": 1.9, "r2scan_rvv10_gap_without_spin_orbit_coupling_eV": 1.03, "spin_orbit_coupling_included": true, "bare_ionisation_energy_eV": 4.48, "bare_electron_affinity_eV": 2.58}, "film": {"formula": "GeTe", "space_group": "R3m", "lattice_lengths_A": [4.177, 4.177, 10.751], "face": "(11-20)", "cells_in_the_ending": 1, "outer_planes_before_relaxing": "GeTe, GeTe at 2.1 Å", "on_the_relaxed_bare_face": "each element's outermost atom lies at a depth of 0.0 Å for Te and 0.3 Å for Ge", "note": "The lattice lengths are the unstrained crystal's, and the bare levels the strained film's.", "hse06_gap_eV": 0.6, "r2scan_rvv10_gap_without_spin_orbit_coupling_eV": 0.55, "spin_orbit_coupling_included": true, "bare_ionisation_energy_eV": 4.66, "bare_electron_affinity_eV": 4.06}, "fit": "2 cells of GeTe(11-20) on 3 of LiZnN(110), with [2-201] along [1-1-2], in 50.1 Å² and 161 atoms; the film is strained by +0.8% and −4.1% in the plane and +1.0% along its normal", "values": {"valence_offset_eV": 1.3, "conduction_offset_eV": 0.0, "work_of_separation_J_per_m2": 1.13, "shortest_distance_across_A": 1.85, "interface_dipole_eV": 1.49, "alignment": "between types I and II, as the two conduction edges are nearly level"}, "standard_errors": {}, "definitions": {"valence_offset_eV": "The film's valence edge less the substrate's.", "conduction_offset_eV": "The film's conduction edge less the substrate's.", "work_of_separation_J_per_m2": "The energy to part the interface into two relaxed slabs, with the film still strained.", "shortest_distance_across_A": "The shortest distance between an atom of the substrate and one of the film.", "interface_dipole_eV": "How far joining raises the film's levels against the substrate's, from where a common vacuum level puts them."}, "search": ["the learned potential PET-MAD, with D3's dispersion, relaxed 32 placings, and has a work of separation of 1.26 J/m² for this one", "LiZnN ends, before relaxing and in one cell of its face, in LiZnN, LiZnN at 1.7 Å", "GeTe ends, before relaxing and in one cell of its face, in GeTe, GeTe at 2.1 Å"], "other_endings": [], "bonding": "shortest distance across 1.85 Å (Ge–N, the film's atom first); contacts within 1.17 times their covalent radii and 0.7 Å of both atoms' shortest: Ge–N 4.0 per nm² at 1.85–1.93 Å, Ge–Li 2.0 per nm² at 2.58 Å, Te–Li 6.0 per nm² at 2.61–2.78 Å, Te–Zn 4.0 per nm² at 2.73–2.93 Å", "structure": {"cell_A": [[3.436, 4.86, 0.0], [-6.873, 4.86, 0.0], [0.0, 0.0, 57.6]], "symbols": "Li Zn N Li Zn N Li Zn N Li Zn N Li Zn N Li Zn N Li Zn N Li Zn N Li Zn N Li Zn N Li Zn N Li Zn N Li Zn N Li Zn N Li Zn N Li Zn N Li Zn N Li Zn N Li Zn N Li Zn N Li Zn N Li Zn N Li Zn N Li Zn N Li Zn N Li Zn N Li Zn N Li Zn N Li Zn N Li Zn N Li Zn N Li Zn N Li Zn N Li Zn N Li Zn N Li Zn N Li Zn N Li Zn N Li Zn N Ge Te Ge Te Ge Te Ge Te Ge Te Ge Te Ge Te Ge Te Ge Te Ge Te Ge Te Ge Te Ge Te Ge Te Ge Te Ge Te Ge Te Ge Te Ge Te Ge Te Ge Te Ge Te", "substrate_atoms": 117, "positions_from_the_learned_potential_A": [[-0.0, 4.86, 6.55], [-3.44, 7.51, 7.07], [-1.72, 8.48, 6.91], [-1.72, 7.24, 8.65], [-5.16, 4.84, 8.51], [-3.44, 6.07, 8.53], [-0.0, 0.0, 10.26], [-3.44, 2.45, 10.3], [-5.15, 3.65, 10.29], [-1.72, 7.29, 11.99], [-1.72, 4.86, 11.99], [-0.0, 6.07, 11.99], [-3.44, 4.86, 13.71], [-3.44, 7.29, 13.71], [-5.15, 3.64, 13.71], [-1.72, 7.29, 15.43], [-1.72, 4.86, 15.43], [-3.44, 6.07, 15.43], [-0.0, 4.86, 17.14], [-3.44, 7.29, 17.14], [-5.15, 3.64, 17.14], [-1.72, 7.29, 18.86], [-1.72, 4.86, 18.86], [-3.44, 6.07, 18.86], [-3.44, 4.86, 20.58], [-3.44, 2.43, 20.58], [-1.72, 8.5, 20.58], [-1.72, 7.29, 22.3], [-5.15, 4.86, 22.3], [-0.0, 6.07, 22.3], [-3.46, 4.85, 24.0], [-3.44, 7.3, 23.99], [-5.14, 3.65, 24.01], [-1.71, 7.29, 25.67], [-1.76, 4.88, 25.69], [-3.43, 6.11, 25.77], [-3.32, 4.97, 27.59], [-3.51, 7.62, 27.27], [-5.11, 3.65, 27.34], [-3.44, 4.86, 6.55], [0.0, 2.65, 7.07], [1.72, 3.62, 6.91], [-5.15, 7.24, 8.65], [1.72, 4.84, 8.51], [0.0, 1.21, 8.53], [-0.0, 4.86, 10.26], [-3.44, 7.31, 10.3], [1.72, 3.65, 10.29], [1.72, 2.43, 11.99], [-5.15, 4.86, 11.99], [-3.44, 6.07, 11.99], [0.0, 0.0, 13.71], [-0.0, 2.43, 13.71], [1.72, 3.64, 13.71], [-5.15, 7.29, 15.43], [-5.15, 4.86, 15.43], [0.0, 1.21, 15.43], [-3.44, 4.86, 17.14], [-0.0, 2.43, 17.14], [1.72, 3.64, 17.14], [-5.15, 7.29, 18.86], [-5.15, 4.86, 18.86], [-0.0, 1.21, 18.86], [0.0, 0.0, 20.58], [-3.44, 7.29, 20.58], [1.72, 3.64, 20.58], [1.72, 2.43, 22.3], [1.72, 4.86, 22.3], [-3.44, 6.07, 22.3], [-3.44, 9.72, 24.0], [-0.03, 2.44, 23.98], [1.72, 3.64, 23.97], [1.64, 2.44, 25.6], [-5.17, 4.9, 25.74], [0.0, 1.2, 25.66], [2.08, 4.57, 28.79], [0.36, 1.94, 27.56], [1.58, 3.51, 27.26], [-0.0, 0.0, 6.55], [-3.44, 2.65, 7.07], [-1.72, 3.62, 6.91], [-1.72, 2.38, 8.65], [-1.72, 4.84, 8.51], [0.0, 6.07, 8.53], [-3.44, 4.86, 10.26], [0.0, 2.45, 10.3], [-1.72, 3.65, 10.29], [-1.72, 2.43, 11.99], [1.72, 4.86, 11.99], [-0.0, 1.21, 11.99], [-0.0, 4.86, 13.71], [-3.44, 2.43, 13.71], [-1.72, 3.64, 13.71], [-1.72, 2.43, 15.43], [1.72, 4.86, 15.43], [0.0, 6.07, 15.43], [-0.0, 0.0, 17.14], [-3.44, 2.43, 17.14], [-1.72, 3.64, 17.14], [-1.72, 2.43, 18.86], [1.72, 4.86, 18.86], [-0.0, 6.07, 18.86], [-0.0, 4.86, 20.58], [-0.0, 2.43, 20.58], [-1.72, 3.64, 20.58], [-1.72, 2.43, 22.3], [-1.72, 4.86, 22.3], [-0.0, 1.21, 22.3], [0.03, 4.85, 24.04], [-3.41, 2.42, 24.03], [-1.73, 3.65, 24.02], [-1.65, 2.4, 25.82], [1.8, 4.85, 25.78], [-0.02, 6.04, 25.76], [-0.04, 4.6, 27.34], [-0.11, 7.22, 27.46], [-1.88, 3.61, 27.41], [-5.02, 5.38, 50.77], [-3.14, 8.03, 51.05], [1.96, 4.23, 49.15], [0.26, 1.95, 48.93], [-4.94, 5.29, 46.66], [-3.14, 7.99, 46.74], [2.04, 4.09, 44.69], [0.29, 1.93, 44.7], [-4.83, 5.3, 42.58], [-3.14, 8.0, 42.59], [2.04, 4.09, 40.47], [0.29, 1.93, 40.48], [-4.83, 5.3, 38.36], [-3.14, 8.0, 38.37], [2.04, 4.09, 36.25], [0.29, 1.93, 36.26], [-4.92, 5.38, 33.92], [-3.19, 7.97, 34.15], [1.93, 3.99, 32.1], [0.24, 1.83, 32.04], [-5.48, 4.72, 28.9], [-3.35, 7.58, 30.12], [-1.58, 2.95, 50.77], [0.29, 5.6, 51.05], [-1.48, 6.66, 49.15], [-3.18, 4.38, 48.93], [-1.51, 2.86, 46.66], [0.3, 5.56, 46.74], [-1.4, 6.52, 44.69], [-3.14, 4.36, 44.7], [-1.4, 2.87, 42.58], [0.29, 5.57, 42.59], [-1.4, 6.52, 40.47], [-3.14, 4.36, 40.48], [-1.4, 2.87, 38.36], [0.29, 5.57, 38.37], [-1.4, 6.52, 36.25], [-3.14, 4.36, 36.26], [-1.49, 2.94, 33.93], [0.28, 5.53, 34.19], [-1.52, 6.53, 32.1], [-3.18, 4.28, 32.0], [-1.35, 3.2, 29.15], [-0.0, 5.81, 29.79]], "relaxed_positions_A": [[-0.0, 4.86, 6.55], [-3.44, 7.51, 7.07], [-1.72, 8.48, 6.91], [-1.72, 7.24, 8.65], [-5.16, 4.84, 8.51], [-3.44, 6.07, 8.53], [-0.0, 0.0, 10.26], [-3.44, 2.45, 10.3], [-5.15, 3.65, 10.29], [-1.72, 7.29, 11.99], [-1.72, 4.86, 11.99], [0.0, 6.07, 11.99], [-3.44, 4.86, 13.71], [-3.44, 7.29, 13.71], [-5.15, 3.64, 13.71], [-1.72, 7.29, 15.43], [-1.72, 4.86, 15.43], [-3.44, 6.07, 15.43], [0.0, 4.86, 17.14], [-3.44, 7.29, 17.14], [-5.15, 3.64, 17.14], [-1.72, 7.29, 18.86], [-1.72, 4.86, 18.86], [-3.44, 6.07, 18.86], [-3.44, 4.86, 20.58], [-3.44, 2.43, 20.58], [-1.72, 8.5, 20.58], [-1.72, 7.29, 22.3], [-5.15, 4.86, 22.3], [0.0, 6.07, 22.3], [-3.47, 4.86, 24.0], [-3.43, 7.31, 24.0], [-5.14, 3.65, 24.01], [-1.7, 7.29, 25.68], [-1.78, 4.88, 25.69], [-3.43, 6.12, 25.77], [-3.34, 4.97, 27.59], [-3.5, 7.63, 27.24], [-5.11, 3.65, 27.35], [-3.44, 4.86, 6.55], [0.0, 2.65, 7.07], [1.72, 3.62, 6.91], [-5.15, 7.24, 8.65], [1.72, 4.84, 8.51], [0.0, 1.21, 8.53], [-0.0, 4.86, 10.26], [-3.44, 7.31, 10.3], [1.72, 3.65, 10.29], [1.72, 2.43, 11.99], [-5.15, 4.86, 11.99], [-3.44, 6.07, 11.99], [0.0, 0.0, 13.71], [0.0, 2.43, 13.71], [1.72, 3.64, 13.71], [-5.15, 7.29, 15.43], [-5.15, 4.86, 15.43], [0.0, 1.21, 15.43], [-3.44, 4.86, 17.14], [0.0, 2.43, 17.14], [1.72, 3.64, 17.14], [-5.15, 7.29, 18.86], [-5.15, 4.86, 18.86], [0.0, 1.21, 18.86], [0.0, 0.0, 20.58], [-3.44, 7.29, 20.58], [1.72, 3.64, 20.58], [1.72, 2.43, 22.3], [1.72, 4.86, 22.3], [-3.44, 6.07, 22.3], [-3.44, 9.72, 24.0], [-0.03, 2.44, 23.98], [1.72, 3.64, 23.97], [1.64, 2.44, 25.59], [-5.18, 4.89, 25.75], [0.0, 1.2, 25.66], [2.01, 4.49, 28.83], [0.41, 1.9, 27.56], [1.57, 3.49, 27.26], [-0.0, 0.0, 6.55], [-3.44, 2.65, 7.07], [-1.72, 3.62, 6.91], [-1.72, 2.38, 8.65], [-1.72, 4.84, 8.51], [0.0, 6.07, 8.53], [-3.44, 4.86, 10.26], [0.0, 2.45, 10.3], [-1.72, 3.65, 10.29], [-1.72, 2.43, 11.99], [1.72, 4.86, 11.99], [0.0, 1.21, 11.99], [0.0, 4.86, 13.71], [-3.44, 2.43, 13.71], [-1.72, 3.64, 13.71], [-1.72, 2.43, 15.43], [1.72, 4.86, 15.43], [0.0, 6.07, 15.43], [0.0, 0.0, 17.14], [-3.44, 2.43, 17.14], [-1.72, 3.64, 17.14], [-1.72, 2.43, 18.86], [1.72, 4.86, 18.86], [0.0, 6.07, 18.86], [0.0, 4.86, 20.58], [0.0, 2.43, 20.58], [-1.72, 3.64, 20.58], [-1.72, 2.43, 22.3], [-1.72, 4.86, 22.3], [0.0, 1.21, 22.3], [0.04, 4.85, 24.06], [-3.41, 2.42, 24.04], [-1.73, 3.65, 24.03], [-1.64, 2.4, 25.84], [1.81, 4.84, 25.79], [-0.02, 6.04, 25.76], [-0.04, 4.58, 27.31], [-0.11, 7.22, 27.46], [-1.89, 3.62, 27.41], [-5.02, 5.41, 50.83], [-3.14, 8.06, 51.11], [1.96, 4.25, 49.22], [0.26, 1.98, 48.99], [-4.94, 5.32, 46.72], [-3.14, 8.02, 46.8], [2.04, 4.12, 44.75], [0.29, 1.95, 44.76], [-4.83, 5.33, 42.64], [-3.14, 8.03, 42.65], [2.04, 4.12, 40.53], [0.29, 1.95, 40.54], [-4.83, 5.33, 38.42], [-3.14, 8.03, 38.43], [2.04, 4.12, 36.31], [0.29, 1.95, 36.32], [-4.91, 5.37, 34.02], [-3.18, 7.96, 34.2], [1.95, 3.99, 32.17], [0.23, 1.84, 32.1], [-5.53, 4.69, 28.92], [-3.35, 7.55, 30.17], [-1.58, 2.98, 50.83], [0.3, 5.63, 51.11], [-1.47, 6.68, 49.22], [-3.17, 4.41, 48.99], [-1.5, 2.89, 46.72], [0.3, 5.59, 46.8], [-1.39, 6.55, 44.75], [-3.14, 4.38, 44.76], [-1.39, 2.9, 42.64], [0.29, 5.6, 42.65], [-1.39, 6.55, 40.53], [-3.14, 4.38, 40.54], [-1.39, 2.9, 38.42], [0.29, 5.6, 38.43], [-1.39, 6.55, 36.31], [-3.14, 4.38, 36.32], [-1.46, 2.92, 34.01], [0.27, 5.55, 34.24], [-1.51, 6.52, 32.16], [-3.19, 4.28, 32.05], [-1.32, 3.17, 29.11], [-0.01, 5.82, 29.8]], "largest_force_eV_per_A": 0.018}, "notes_on_the_results": {"warnings": ["The joined cell has next to no gap in r²SCAN, so the offsets depend on how the states there are filled.", "The joined cell has rearranged, moving an atom of Li in LiZnN by 2.0 Å and an atom of Ge in GeTe by 1.4 Å, and another search could end elsewhere.", "The crystals have begun to react or mix, and the values include that. These atoms have lost at least half of their shortest bonds to their own crystal, and are bonded to the other: 1 Li of LiZnN (from N to Te) and 1 Ge of GeTe (from Te to N).", "The comparison with measurements had no search of the whole zone, and took every spin–orbit shift from r²SCAN, so it doesn't test how the edges of GeTe are found here."]}, "run_times": ["structure search with the learned potential PET-MAD and D3 (161 atoms): 320 s on 16 vCPUs (AMD EPYC).", "r²SCAN+rVV10 potentials and edges of a bulk crystal in our DFT code, 2 runs (2 to 3 atoms): 3 to 11 s each on 16 vCPUs (AMD EPYC).", "HSE06 band edges of a bulk crystal in our DFT code, 2 runs (2 to 3 atoms): 5 to 11 s each on 16 vCPUs (AMD EPYC).", "r²SCAN+rVV10 relaxation of a slab in our DFT code, 3 runs (44 to 161 atoms): 61 to 335 s each on 16 vCPUs (AMD EPYC).", "r²SCAN+rVV10 single point of a slab in our DFT code, 3 runs (44 to 161 atoms): 41 to 210 s each on 16 vCPUs (AMD EPYC).", "HSE06 band edges of LiZnN, at listed points and over the zone, in our DFT code (3 atoms): 7 s on 16 vCPUs (AMD EPYC).", "HSE06 band edges of GeTe, at listed points and over the zone, in our DFT code (2 atoms): 11 s on 16 vCPUs (AMD EPYC).", "HSE06 band edges of GeTe over the zone, without and with spin–orbit coupling, each started from r²SCAN, in our DFT code (2 atoms): 110 s on 16 vCPUs (Intel Xeon)."]}